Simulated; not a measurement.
{"formula": "FrGa(SeO4)2", "space_group": "C2/m", "property": "orbital make-up of the electronic states", "method": {"name": "r²SCAN, with Löwdin's projections of the states", "program": "our DFT code", "known_error": "In our tests on 61 crystals, our DFT code and VASP agreed within 0.05 eV on a centre and 1 point on a share nine times in ten, but another choice of orbitals often changes a share by 10 to 60% of itself, and typically moves a centre by 0.1 eV, or by 0.3 for an early metal's d and 0.7 for a metal's p."}, "notes": ["Our DFT code projects the states on free atoms' orbitals, made orthogonal by Löwdin's method, and our own script averages over energy, so counts and shares are approximate.", "A shell's centre is the mean energy of the middle 80% of its filled states, over all its element's atoms, and its marks are the means around their 10% and 90% points. Its count includes its share of the bonds, so a formally empty shell has one too.", "What a shell has below the lowest energy that is counted, as in the 2s bands of N, O and F, is left out, so its count can be short.", "Energies are from the valence-band top, and states are counted down to −12 eV, or −17 for Ga 4s. A shell may have gaps between its marks, so its centre is a mean and needn't be a level. Weight in a distant band can pull a mark far out, and the centre too.", "The shares of the highest filled and the lowest empty state are means over any states that are degenerate with them. Those within 0.3 eV can differ, since a flatter band nearby can outweigh that state.", "These states are calculated without spin–orbit coupling, which would split Se 4p.", "The remaining notes are on the crystal's structure and ground state.", "Nearly all the compounds of Fr from which the hull is built are copies of like elements' compounds, so a missing competing phase is likelier than usual.", "The gap in r²SCAN is typically 20 to 30% too narrow, by our tests."], "caution": "Some of these results are doubtful; see the notes after them.", "values": {"filled_shells": {"Ga 4s": {"electrons_per_atom": 0.5, "centre_eV": -7.24, "lower_mark_eV": -10.5, "upper_mark_eV": -2.9}, "Ga 4p": {"electrons_per_atom": 0.8, "centre_eV": -5.27, "lower_mark_eV": -9.7, "upper_mark_eV": -2.1}, "Se 4p": {"electrons_per_atom": 1.4, "centre_eV": -5.33, "lower_mark_eV": -6.8, "upper_mark_eV": -2.9}, "O 2p": {"electrons_per_atom": 4.9, "centre_eV": -2.2, "lower_mark_eV": -6.3, "upper_mark_eV": -0.5}}, "shares_within_0.3_eV_of_the_valence_band_top_percent": {"O 2p": 99, "the rest": 1}, "shares_within_0.3_eV_of_the_conduction_band_bottom_percent": {"O 2p": 31, "Ga 4s": 17, "Se 4p": 1, "Ga 4p": 1, "the rest": 50}, "shares_of_the_highest_filled_state_percent": {"O 2p": 99, "the rest": 1}, "shares_of_the_lowest_empty_state_percent": {"O 2p": 28, "Ga 4s": 16, "Se 4p": 1, "the rest": 54}}, "structure": {"cell": {"a": 8.331, "b": 5.395, "c": 8.989, "beta": 96.88}, "sites": [["Fr", "2a", 0, 0, 0], ["Ga", "2c", 0, 0, 0.5], ["Se", "4i", 0.3784, 0, 0.6731], ["O", "4i", 0.235, 0, 0.5301], ["O", "4i", 0.3195, 0, 0.8379], ["O", "8j", 0.0048, 0.253, 0.3407]], "relaxed_in": "r²SCAN", "starting_structure": "a guess, made by putting other elements into another crystal's structure, with its cell estimated from like compounds, by learned potentials and a fit to DFT's volumes"}, "ground_state": {"method": "r²SCAN", "program": "our DFT code", "energy_above_hull_meV_per_atom": 0, "magnetic_order": "none"}, "notes_on_the_results": {"notes": ["The rest of the states lies in shells that aren't named, such as most elements' outer s, or in no orbital, as between the atoms. At the conduction-band bottom it is so large that the named shells are a poor description. Most metals' empty p shells aren't projected on, so their neighbours' counts and shares take in part of that weight."]}, "run_times": {"this_property": ["Our DFT code, r²SCAN single point with density of states (12 atoms, 108 k-points, 1,008-point k-mesh for the density of states): 35 s on 16 vCPUs (Intel Xeon)."]}}